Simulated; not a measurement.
{"film": "amorphous In–Ga–Zn oxide (In:Ga:Zn = 3:1:1)", "defect": "an added N₂ molecule", "series": "N₂ molecules in amorphous In–Ga–Zn oxide (In:Ga:Zn = 3:1:1), from site to site", "method": "Plane-wave PAW DFT in our DFT code, at the one k-point (¼, ¼, ¼) and at the film's own fixed lattice. r²SCAN found the structures, with the middle of a smooth cutoff at 330 eV in the searches and then at 540 eV. HSE06, DD-PBE0 and HISS are single points at those structures, at 510 eV. DD-PBE0 has 1/ε∞ = 0.26 of exact exchange, by the film's calculated ε∞, and HISS is a double range-separated hybrid. An even number of electrons was relaxed without spin, and then tested for a lower magnetic state in r²SCAN, but not in the hybrids. \"HSE06, relaxed\" is no single point, but has each structure converged again in HSE06. At each charge DFT relaxed starting structures about the site. Where a first round of those gave a form of the wanted sort, with an even number of electrons, a learned potential proposed more. The lowest form of that sort was taken, which needn't be the lowest in the cell. Where hops were searched, it then settled, step by step, into any lower minimum that it reaches with its charge kept, either over less than 0.2 eV or, if that minimum is no hop away, by a way no higher than its lowest hop. The film wasn't annealed about it. Only whole, neutral N₂ was searched. The first starts lay within about 3.5 Å of the chosen O, and were followed wherever they relaxed to. No dispersion correction was added, which would lower a molecule's energy in the film. Its turning and rattling are treated as harmonic vibrations, which is crude in a wide void. A formation energy counts from the free molecule at rest. The edges are from a 2×2×2 mesh through Γ. Electrons that spread over more than a quarter of the atoms are the band's, and give no value. Atoms' charges and spins, lengths and harmonic wavenumbers are r²SCAN's, the last with all but the defect's own atoms held. A free energy adds the ideal gases, those atoms' modes and an O₂'s spin states, less the chosen O's three modes for each O of the film that those atoms include or replace, and no other change in the film's vibrations or edges. To see whether the glass itself had relaxed, each of r²SCAN's forms was undone and relaxed, which can miss a gain. A form one hop away wasn't, and may include one. It's the end of a hop that was recorded, and others may end lower. In, Ga and Zn count as bonded to O, F or N within 2.65, 2.35 and 2.5 Å, and to Cl within 0.35 more. Two anions are bonded within 2.1 Å, or 2.3 with Cl. A metal's count of O leaves out an added O₂. Its bond to O is broken or made if it passes that length by 0.15 Å on both sides. Coordinates are in Å from the middle of the defect's anions, or from the O that has most of a lone hole, as are a form's distances to the chosen site and to other forms. The film's change leaves out any atom that is added or taken out, with its bonds.", "film's_making": "The film is modelled by 8 cubic, periodic and stoichiometric cells of 168 atoms, with no surface and no hydrogen of their own. A learned potential cooled each from a melt, at 10 K/ps from 1,900 to 700 K, at no pressure. r²SCAN relaxed the cells to zero pressure, though a cube keeps a shear stress of about 1 GPa, and aged them: it put a vacancy (neutral, and +2) or a proton at each O, or a hydride beside each metal atom, relaxed, undid that and relaxed again, and kept any form that was over 0.04 eV lower with no O–O or metal–metal bond. A wider search can still find lower ones. A sputtered or ALD film isn't made so, and its structure may differ.", "known_errors": "At 30 sites of ten such defects in three compositions, r²SCAN's search was repeated with up to twice the starts and other random shakes. Of their 55 forms, 51 kept their energy within 0.05 eV. The other four differed by 0.3 to 0.5 eV (20 to 35% of r²SCAN's mean gap), two each way, so a search can miss a lower form. In cells four times as large, relaxed again in r²SCAN at the lower cutoff and with no new search, 55 formation energies moved by 0.13 eV, and 39 levels by 0.12 (root mean squares; both about 9% of that gap). Those of charged added O, of two holes and of two trapped electrons moved by up to 0.5. At the same structures, 16 r²SCAN levels differed in VASP by 0.04 eV, and 47 formation energies by 0.08 (root mean squares; 3 and 6% of that gap).", "lab_check": "No energy or level of this defect in an amorphous film was compared with a measurement, so those and their trends with composition are unchecked.", "cell": {"atoms": "In42 Ga14 Zn14 O98", "side_Å": 13.04, "film's_density_g/cm³": 6.27}, "site": "cell 6, site 88, an O that was chosen beside its cell's widest void", "cell's_gap_eV": {"r²SCAN": 1.22, "HSE06": 2.29, "DD-PBE0": 3.08, "HISS": 3.23, "HSE06, relaxed": 2.36}, "charges": [{"charge": "0", "starting_structures": "27", "it_is": "an N₂ molecule", "bonds": ["N–N at 1.096 Å"], "its_anions": [{"atom": "N", "its_metals_(and_how_many_O_each_has)": "In at 2.62 Å (5 O)", "Bader_charge_e": -0.08}, {"atom": "N", "its_metals_(and_how_many_O_each_has)": "none", "Bader_charge_e": -0.02}], "from_the_chosen_site_Å": 2.57, "film's_change": {"furthest_move": "O by 0.86 Å", "move_over_0.5_Å": "1 O"}, "atoms_within_3.5_Å_xyz": "N 0.41 -0.19 0.30; N -0.41 0.19 -0.30; O 1.74 1.90 0.86; O -1.34 2.01 1.26; O 1.54 -0.96 -2.08; O -2.24 -0.84 1.49; Ga 0.16 2.86 0.40; Ga -0.15 -1.16 -2.70; O -1.47 -2.07 -1.55; In 2.22 -1.98 -0.33; O 0.53 -2.92 0.50; In -1.65 -2.63 0.59; In -1.33 0.44 2.84; O 0.14 3.01 -1.46; O -1.32 0.18 -3.11", "its_own_atoms'_wavenumbers_cm⁻¹": [2363, 300, 267, 190, 155, 91], "formation_energy_eV": {"r²SCAN": 1.02, "HSE06": 1.44, "DD-PBE0": 1.43, "HISS": 1.4, "HSE06, relaxed": 1.44}, "to_add_for_a_free_energy_eV": {"against": "1 bar of N₂", "100 °C": 0.6}}], "note_on_the_runs": "A run of rough relaxations has up to four, with the time of all and the steps of the longest.", "run_times": ["rough r²SCAN relaxations of a search, in our DFT code, 8 runs (168 to 170 atoms): 96 to 1,810 s each on 4 vCPUs (AMD EPYC, Intel Xeon).", "relaxations with a learned potential, and not DFT (170 atoms): 7 s on one shared H100.", "r²SCAN relaxation and single point, in our DFT code, 3 runs (168 to 170 atoms): 227 to 1,192 s each on 8 vCPUs (AMD EPYC, Intel Xeon).", "single points in HSE06, DD-PBE0, HISS, with the search for lower states, in our DFT code (170 atoms): 105 s on one H100.", "HSE06 relaxation and single point, in our DFT code (170 atoms): 54 s on one H100.", "r²SCAN force constants by finite differences, in our DFT code, 2 runs (168 to 170 atoms): 515 to 1,002 s each on 8 vCPUs (Intel Xeon).", "the molecule N₂ in each method, with its modes, in our DFT code (2 atoms): 130 s on 8 vCPUs (AMD EPYC).", "rough r²SCAN relaxations of a search, in our DFT code (168 atoms): 49 s on 8 vCPUs (AMD EPYC).", "single points in HSE06, DD-PBE0, HISS, with the search for lower states, in our DFT code (168 atoms): 42 s on one H200.", "HSE06 relaxation and single point, in our DFT code (168 atoms): 29 s on one H200.", "single points in r²SCAN, HSE06, DD-PBE0, HISS, with the search for lower states, in our DFT code (168 atoms): 120 s on one H200.", "single points in HSE06, with the search for lower states, in our DFT code (168 atoms): 41 s on one H200."]}